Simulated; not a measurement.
{"reaction": "SiH3N(CH3)2 + SiH2Cl2 → SiH3Cl + SiH2ClN(CH3)2", "what": "Exchange of ligands in the gas: N(CH3)2 on Si changes places with Cl on the Si of SiH2Cl2.", "about": "One reaction of two uncharged molecules in the gas. The first is a precursor for atomic layer or chemical vapour deposition, a fragment of one or the product of its earlier exchanges, and the other a co-reactant, etchant, by-product or radical that it may meet. Such reactions run where doses overlap, and are only analogues of those on a surface. The reaction was listed by rule, so the same pair may react faster in another way, and its molecules may never have been made. Each is taken as a monomer, though some, such as BH3 and many of Al's, dimerise. Formulas show which atoms are joined, and no multiple bonds.", "method": {"program": "PySCF 2.15.1, in Gaussian basis sets with density fitting. Elements beyond Kr have scalar-relativistic core potentials, and lighter ones no relativity.", "search": "The learned potential OrbMol-v2 searched each molecule's shapes, conformers and spins. It sought the path from random guesses with the bonds half made, and by drawing the free molecules together, and followed each saddle down on both sides. Isomers of one complex are taken to interconvert freely.", "structures": "The lowest few forms of each molecule and the lowest path's saddles were relaxed in ωB97X-D3(BJ), in def2-TZVP with def2-SVP on C and H. So were that path's intermediates, and the reactants' complex and the deepest one where the potential binds them by over 34 kJ/mol, in one whole spin. That functional also gave the harmonic vibrations (by finite differences), the dipoles, the Mayer bond orders and the Hirshfeld charges, whose free atoms are spherical, spin-restricted Hartree–Fock ones.", "energies": "Single points on those structures in def2-TZVPD, with no counterpoise correction. ωB97M-V is the main method, and each molecule has the spin that is lowest in it. Open shells are unrestricted, and so is a singlet saddle, pair's complex or molecule with a partly filled d shell, where ωB97X-D3(BJ) finds that lower. Those states were tested for stability only in that functional, from which the others start. The d⁰ molecules of Cr, Ru and Os were tested too, unless a doubt says otherwise, but are taken as open shells only where all four functionals prefer that by 8 kJ/mol or more, since exact exchange favours it. Other singlet molecules are restricted and untested. r²SCAN has no exact exchange, and usually puts barriers too low. Spin–orbit coupling is left out, but for the levels of free O, OH and halogen atoms, which are from separate first-order PBE0 runs in our DFT code.", "CCSD(T)": "On restricted Hartree–Fock orbitals with a frozen core, in def2-TZVPP, plus MP2's change on going to def2-QZVPP. It isn't extrapolated to a complete basis. Transition metals' outer s and p shells, and the d shells of Ga to Br and In to I, are correlated in these valence bases with no counterpoise correction, which overbinds their saddles and complexes (by up to 26 kJ/mol, or 39%, in a few tests in MP2).", "thermal_terms": "Ideal gases at 1 bar, of rigid rotors with unscaled harmonic vibrations, each in one conformer. The entropy of modes under about 100 cm⁻¹ is damped by Grimme's formula. All the methods share these terms.", "rates": "Transition-state theory from the free reactants over each saddle, with Eckart's tunnelling. That is in series with their meeting, as hard spheres 5 Å across, and with the products' parting, by detailed balance with such a meeting (or for a single product, with its falling apart at kT/h). They're forward rates, in the limit of high pressure, with any complex in a steady state. An error of 10 kJ/mol changes one eightfold at 300 °C. The shared entropies' error can be tenfold too, and isn't in the spread."}, "known_errors": ["Against measurements on small molecules, ωB97M-V missed three of our five marks. Its reaction enthalpies are off by 7 kJ/mol on average (8%) in 27 cases with no transition metal, which passed, and by 20 (24%) in 14 with one, which missed. Its 16 rates of abstraction are off threefold on average, which passed. Its 12 other rates are off twentyfold, and their changes between like cases by 106%, which missed. The worst are its only two of transition metals: Ti(NMe2)4 with NH3 is ten million times too slow, for no known reason, and Fe(CO)4 with H2, which changes spin, 20,000 times too fast. Its 20 activation energies are off by 7 kJ/mol (42%), which missed. In that order CCSD(T), which lacks that Ti case, is off by 6%, 16%, elevenfold, eightfold and 21%. Four more cases have no calculated rate. Nearly all the rates are of silanes and germanes, and none is of Mo, W, Ru, Rh or Ir, nor of an exchange between centres, a silylation, an addition to an oxo or a transfer of O.", "In 47 random cases with a rate, most of them small, a separate search from other random starts gave one over ten times higher in 1 (2%), by 300,000 times, and over ten times lower in 2.", "DFT refines only the potential's lowest saddle for a stage, unless that fails. "], "molecules": {"SiH3N(CH3)2": {"spin": "singlet", "reacting_bonds": ["Si–N 1.72 Å, order 1.11"], "charges_e": ["Si +0.34"], "dipole_D": 1.06, "symmetry_number": 1}, "SiH2Cl2": {"spin": "singlet", "reacting_bonds": ["Si–Cl 2.04 Å, order 1.18"], "charges_e": ["Si +0.35"], "dipole_D": 1.23, "symmetry_number": 2}, "SiH3Cl": {"spin": "singlet", "reacting_bonds": ["Si–Cl 2.05 Å, order 1.13"], "charges_e": ["Si +0.34"], "dipole_D": 1.34, "symmetry_number": 3}, "SiH2ClN(CH3)2": {"spin": "singlet", "reacting_bonds": ["Si–N 1.70 Å, order 1.21"], "charges_e": ["Si +0.36"], "dipole_D": 2.21, "symmetry_number": 1}}, "reaction_enthalpy_at_298_K_kJ_mol": {"ωB97M-V": -19.9, "PW6B95-D3(BJ)": -19.7, "PBE0-D3(BJ)": -19.9, "r²SCAN-D4": -19.6, "CCSD(T)": -20.3, "range": "0.7 kJ/mol, 4% of their mean size", "signs": "agree"}, "of_which_zero_point_kJ_mol": 1.0, "reaction_entropy_at_298_K_J_mol_K": -10.1, "ωB97M-V_reaction_free_energy_at_1_bar_kJ_mol": {"100 °C": -15.8, "200 °C": -14.3, "300 °C": -12.8, "400 °C": -11.1}, "paths": [{"whole_spin": "singlet", "tries": 128, "path": "The lowest found. A lower one may exist.", "stages": [{"saddle_between": "the reactants' complex and the products' complex, by descents on the potential, whose saddle is like this one", "imaginary_mode_cm-1": "223i", "enthalpy_over_the_free_reactants_at_298_K_kJ_mol": {"ωB97M-V": 33.8, "PW6B95-D3(BJ)": 32.8, "PBE0-D3(BJ)": 29.7, "r²SCAN-D4": 35.6, "CCSD(T)": 39.2, "range": "9.5 kJ/mol, 28% of their mean size", "signs": "agree"}, "of_which_zero_point_kJ_mol": 11.1, "entropy_at_298_K_J_mol_K": -197.6, "parting": ["Si–N 1.97 Å, order 0.67", "Si–Cl 2.53 Å, order 0.41"], "forming": ["Si–Cl 2.34 Å, order 0.66", "Si–N 1.84 Å, order 0.80"], "charge_on_the_first_reactants_atoms_e": 0.15, "structure_Å": "C 0.00 0.00 0.00; H 0.75 -0.62 -0.51; H -0.71 0.39 -0.74; H 0.49 0.84 0.51; N -0.72 -0.85 0.98; C 0.20 -1.23 2.09; H 1.07 -1.74 1.67; H -0.32 -1.90 2.78; H 0.53 -0.33 2.63; Si -1.23 -2.51 0.04; H -1.39 -3.98 0.22; H 0.21 -2.55 -0.42; H -2.00 -1.96 -1.10; Cl -2.96 -2.41 1.60; Si -2.19 0.00 1.69; H -2.43 -0.26 3.11; H -3.23 0.19 0.66; Cl -1.46 1.97 1.89"}]}], "rates": {"°C": [100, 200, 300, 400], "log10_rate_constant_cm3_per_molecule_and_s": {"ωB97M-V": [-21.5, -20.3, -19.5, -18.9], "PW6B95-D3(BJ)": [-21.3, -20.2, -19.4, -18.8], "PBE0-D3(BJ)": [-20.9, -19.8, -19.1, -18.6], "r²SCAN-D4": [-21.7, -20.5, -19.6, -19.0], "CCSD(T)": [-22.2, -20.9, -20.0, -19.3], "range": [1.3, 1.1, 0.9, 0.7]}, "ωB97M-V_log10_chance_per_collision": [-12.0, -10.9, -10.1, -9.5], "ωB97M-V_limited_at_300_°C_by": "a saddle", "ωB97M-V_tunnelling_factor_at_the_highest_saddle": [1.0, 1.0, 1.0, 1.0]}, "run_times": ["search over shapes, conformers and spins, with the learned potential OrbMol-v2, 4 runs (5 to 13 atoms): 12 to 32 s each on 4 vCPUs (AMD EPYC, Intel Xeon).", "ωB97X-D3(BJ) relaxations and vibrations, and single points in four functionals, in PySCF, 3 runs (5 to 13 atoms): 37 to 245 s each on 4 vCPUs (AMD EPYC).", "ωB97X-D3(BJ) relaxations and vibrations, and single points in four functionals, in PySCF (13 atoms): 227 s on 8 vCPUs (Intel Xeon).", "search for a reaction's path, with the learned potential OrbMol-v2, 2 runs (18 atoms): 379 to 521 s each on 16 vCPUs (AMD EPYC, Intel Xeon).", "ωB97X-D3(BJ) saddle search and vibrations, and single points in four functionals, in PySCF (18 atoms): 855 s on 8 vCPUs (Intel Xeon).", "CCSD(T) in a triple-zeta basis, and MP2 in that and a quadruple-zeta one, in PySCF (18 atoms): 1,608 s on 32 vCPUs (Intel Xeon).", "CCSD(T) in a triple-zeta basis, and MP2 in that and a quadruple-zeta one, in PySCF, 2 runs (13 atoms): 349 to 1,126 s each on 8 vCPUs (AMD EPYC).", "CCSD(T) in a triple-zeta basis, and MP2 in that and a quadruple-zeta one, in PySCF, 2 runs (5 atoms): 24 to 63 s each on 4 vCPUs (AMD EPYC)."]}